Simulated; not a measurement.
{"formula": "Fr2YInBr6", "space_group": "Fm-3m", "property": "relaxed structure and formation energy", "method": {"name": "r²SCAN+rVV10", "program": "dft", "known_error": "On compounds with a large volume per atom in our tests, it missed measured formation enthalpies by 0.06 eV per atom and volumes by 1.7% on average."}, "notes": ["A learned potential took the relaxation's first steps, and DFT finished it. No distortion of lower symmetry was looked for, except any that an order of spins or orbitals brings, so the crystal may be unstable against one.", "The values with spin–orbit coupling rest on a further run, with no atom moved. All the others leave it out.", "The hull is built from a list of measured and predicted phases of these elements, in the same method. Most of those were relaxed by a learned potential and then loosely by DFT, which in a few left the potential's cell as it was.", "Our list of phases has no other structure of this formula, so none was compared.", "Nearly all the compounds of Fr from which the hull is built are copies of like elements' compounds, so a missing competing phase is likelier than usual.", "Francium has no stable isotope, so this crystal is radioactive.", "The gap of a halide in r²SCAN+rVV10 is typically 25 to 35% too narrow, by our tests."], "structure": {"cell": {"a": 11.731}, "sites": [["Fr", "8c", 0.25, 0.25, 0.25], ["Y", "4a", 0, 0, 0], ["In", "4b", 0.5, 0.5, 0.5], ["Br", "24e", 0.2362, 0, 0]], "relaxed_in": "r²SCAN+rVV10", "before_relaxation": {"source": "a guess, made by putting other elements into another crystal's structure, with its cell estimated from like compounds, by learned potentials and a fit to DFT's volumes", "space_group": "Fm-3m", "cell": {"a": 11.89}, "sites": [["Fr", "8c", 0.25, 0.25, 0.25], ["Y", "4a", 0, 0, 0], ["In", "4b", 0.5, 0.5, 0.5], ["Br", "24e", 0.2368, 0, 0]]}}, "values": {"formation_energy_eV_per_atom": -1.825, "energy_above_hull_meV_per_atom": 34, "band_gap_eV": 2.97, "gap_is_direct": true, "least_direct_gap_eV": 2.97, "density_g_per_cm3": 4.65, "volume_Å3_per_atom": 40.36, "magnetic_order": "none", "formation_energy_with_spin_orbit_eV_per_atom": -1.819, "band_gap_with_spin_orbit_eV": 2.94, "least_direct_gap_with_spin_orbit_eV": 2.94, "dimensions_of_bonding": 3, "is_polar": false, "nearest_neighbours_Å": {"Y–Br": 2.77, "In–Br": 3.09, "Fr–Br": 4.15}, "neighbours": {"Fr": "12 Br at 4.15 Å [FrBr₁₂ cuboctahedron]", "Y": "6 Br at 2.77 Å [YBr₆ octahedron]", "In": "6 Br at 3.09 Å [InBr₆ octahedron]", "Br": "1 Y at 2.77 Å, 1 In at 3.09 Å and 4 Fr at 4.15 Å"}, "lowest_mixture_of_other_formulas": [{"formula": "Fr3Y2Br9", "space_group": "R-3c", "share_of_atoms": 0.7, "formation_energy_eV_per_atom": -2.152, "structure_is_by_analogy": true}, {"formula": "Fr3In2Br9", "space_group": "R-3c", "share_of_atoms": 0.233, "formation_energy_eV_per_atom": -1.51, "structure_is_by_analogy": true}, {"formula": "In", "share_of_atoms": 0.067}], "energy_above_that_mixture_meV_per_atom": 34}, "notes_on_the_results": {"notes": ["Through its 6 Br, Y shares corners with 6 In. Through its 6 Br, In shares corners with 6 Y. That count leaves out Fr.", "The formation energy is relative to bcc Fr (a calculated form, as the solid has never been made), hcp Y (ferromagnetic in r²SCAN+rVV10, unlike the real metal; the moments lower that metal by about 40 meV per Y atom), fcc In and solid Br₂.", "The relaxed crystal is itself among the listed phases, one built by analogy with a form of Cs₂YInBr₆.", "No moments survive from a start with parallel spins.", "The band gap is direct, at L."]}, "run_times": {"relaxation_and_ground_state": ["The learned potential PET-MAD, first guess at the structure, which DFT may not use (10 atoms): 10 s on 4 vCPUs (AMD EPYC).", "r²SCAN+rVV10 single point, 2 runs (10 atoms): 24 s (16 k-points) and 80 s (3×3×3 k-mesh, spin-polarised) on 4 vCPUs (Intel Xeon).", "r²SCAN+rVV10 relaxation (10 atoms, 3×3×3 k-mesh, 5 steps): 1.8 min on 4 vCPUs (Intel Xeon).", "r²SCAN+rVV10 relaxation (10 atoms, 5×5×5 k-mesh, 2 steps): 27 s on 16 vCPUs (Intel Xeon).", "r²SCAN+rVV10 single point with band energies, 2 runs (10 atoms, 3×3×3 k-mesh): 33 s (bands at 22 k-points) and 42 s (bands at 12 k-points) on 4 vCPUs (Intel Xeon).", "r²SCAN+rVV10+SOC single point with band energies (10 atoms, 16 k-points, bands at 7 k-points): 37 s on 16 vCPUs (Intel Xeon).", "Together these used 37 vCPU-minutes."]}}